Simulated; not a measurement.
{"series": "Ordered monolayers: R = 1H,1H,2H,2H-perfluorohexyl; bare monoclinic ZrO₂(-111); 2.25 molecules per nm²", "what_changes": "the head", "about": "These values are gathered from the members' own records, and the series may have further members that aren't given here. A pair of members is compared in the methods that have both. The methods disagree on it if two put it in opposite orders, each by more than any stated margin, and it's otherwise too close to tell if one is within that margin. Signs are counted likewise. A percentage is null where the mean size is within the margin. Agreement between methods doesn't show that they're right.", "quantities": [{"quantity": "the energy of the equation, per molecule, in eV", "methods_and_checks": ["Plane-wave PAW DFT in VASP 6.6.1, at 0 K with no vibrations. rev-vdW-DF2 relaxed the structures, and r²SCAN+rVV10, optB88-vdW and BEEF-vdW are single points on those. These calculations missed our marks against measured monolayers, as their changes of work function are off by 69 to 87%, mostly too negative, and their energies are unchecked. A second, harder search of 55 random layers found a packing over 0.1 eV lower for 3 of them, by up to 0.3 eV (16%). It moved their changes of work function, which depend strongly on the packing, by about 0.14 eV (12%) on average, and by up to 1.6 eV."], "members": [{"member": "R–COOH → RCOO* + H*", "rev-vdW-DF2": -2.76, "r²SCAN+rVV10": -3.11, "optB88-vdW": -3.14, "BEEF-vdW": -2.33}, {"member": "R–PO(OH)₂ → RPO₃H* + H*", "note": "Protons moved as it relaxed. In each cell the molecules have given 2 to the face, where by the equation they give 1. The values are of the relaxed structure.", "rev-vdW-DF2": -3.82, "r²SCAN+rVV10": -4.31, "optB88-vdW": -4.16, "BEEF-vdW": -3.27}, {"member": "R–SH → RS* + H*", "rev-vdW-DF2": -1.92, "r²SCAN+rVV10": -2.21, "optB88-vdW": -2.22, "BEEF-vdW": -1.47}], "agreement": {"margin": 0.1, "all methods": {"on_each_member's_sign": {"agree": 3, "disagree": 0}, "on_each_pair's_order": {"agree": 3, "disagree": 0}}, "r²SCAN+rVV10 against rev-vdW-DF2": {"on_each_member's_sign": {"agree": 3, "disagree": 0}, "on_each_pair's_order": {"agree": 3, "disagree": 0}, "mean_difference": -0.377, "mean_absolute_difference_as_percent_of_the_mean_size": 13.3, "mean_absolute_difference_in_changes_between_members_as_percent_of_their_mean_size": 10.5}, "optB88-vdW against rev-vdW-DF2": {"on_each_member's_sign": {"agree": 3, "disagree": 0}, "on_each_pair's_order": {"agree": 3, "disagree": 0}, "mean_difference": -0.34, "mean_absolute_difference_as_percent_of_the_mean_size": 12.0, "mean_absolute_difference_in_changes_between_members_as_percent_of_their_mean_size": 4.2}, "BEEF-vdW against rev-vdW-DF2": {"on_each_member's_sign": {"agree": 3, "disagree": 0}, "on_each_pair's_order": {"agree": 3, "disagree": 0}, "mean_difference": 0.477, "mean_absolute_difference_as_percent_of_the_mean_size": 16.8, "mean_absolute_difference_in_changes_between_members_as_percent_of_their_mean_size": 6.3}}}, {"quantity": "the change of work function, in eV", "methods_and_checks": ["Plane-wave PAW DFT in VASP 6.6.1, at 0 K with no vibrations. rev-vdW-DF2 relaxed the structures, and r²SCAN+rVV10, optB88-vdW and BEEF-vdW are single points on those. These calculations missed our marks against measured monolayers, as their changes of work function are off by 69 to 87%, mostly too negative, and their energies are unchecked. A second, harder search of 55 random layers found a packing over 0.1 eV lower for 3 of them, by up to 0.3 eV (16%). It moved their changes of work function, which depend strongly on the packing, by about 0.14 eV (12%) on average, and by up to 1.6 eV."], "members": [{"member": "R–COOH → RCOO* + H*", "rev-vdW-DF2": -0.68, "r²SCAN+rVV10": -0.67, "optB88-vdW": -0.68, "BEEF-vdW": -0.61}, {"member": "R–PO(OH)₂ → RPO₃H* + H*", "note": "Protons moved as it relaxed. In each cell the molecules have given 2 to the face, where by the equation they give 1. The values are of the relaxed structure.", "rev-vdW-DF2": 0.18, "r²SCAN+rVV10": 0.25, "optB88-vdW": 0.19, "BEEF-vdW": 0.29}, {"member": "R–SH → RS* + H*", "rev-vdW-DF2": -0.4, "r²SCAN+rVV10": -0.35, "optB88-vdW": -0.4, "BEEF-vdW": -0.33}], "agreement": {"margin": 0.3, "all methods": {"on_each_member's_sign": {"agree": 2, "disagree": 0, "too_close_to_tell": 1}, "on_each_pair's_order": {"agree": 2, "disagree": 0, "too_close_to_tell": 1}}, "r²SCAN+rVV10 against rev-vdW-DF2": {"on_each_member's_sign": {"agree": 2, "disagree": 0, "too_close_to_tell": 1}, "on_each_pair's_order": {"agree": 2, "disagree": 0, "too_close_to_tell": 1}, "mean_difference": 0.0433, "mean_absolute_difference_as_percent_of_the_mean_size": 10.3, "mean_absolute_difference_in_changes_between_members_as_percent_of_their_mean_size": 7.0}, "optB88-vdW against rev-vdW-DF2": {"on_each_member's_sign": {"agree": 2, "disagree": 0, "too_close_to_tell": 1}, "on_each_pair's_order": {"agree": 2, "disagree": 0, "too_close_to_tell": 1}, "mean_difference": 0.00333, "mean_absolute_difference_as_percent_of_the_mean_size": 0.8, "mean_absolute_difference_in_changes_between_members_as_percent_of_their_mean_size": 1.2}, "BEEF-vdW against rev-vdW-DF2": {"on_each_member's_sign": {"agree": 2, "disagree": 0, "too_close_to_tell": 1}, "on_each_pair's_order": {"agree": 2, "disagree": 0, "too_close_to_tell": 1}, "mean_difference": 0.0833, "mean_absolute_difference_as_percent_of_the_mean_size": 19.8, "mean_absolute_difference_in_changes_between_members_as_percent_of_their_mean_size": 4.7}}}]}